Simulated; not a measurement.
{"reaction": "Mo(PhEt)2 + CH3 → Mo(cyclo[C(CH2CH2)CHCHCHCHCH])(PhEt) + CH4", "what": "Abstraction in the gas: CH3 takes H from C.", "abbreviations": {"PhEt": "ethylbenzene, C8H10"}, "about": "One reaction of two uncharged molecules in the gas. The first is a precursor for atomic layer or chemical vapour deposition, a fragment of one or the product of its earlier exchanges, and the other a co-reactant, etchant, by-product or radical that it may meet. Such reactions run where doses overlap, and are only analogues of those on a surface. The reaction was listed by rule, so the same pair may react faster in another way, and its molecules may never have been made. Each is taken as a monomer, though some, such as BH3 and many of Al's, dimerise. Formulas show which atoms are joined, and no multiple bonds.", "method": {"program": "PySCF 2.15.1, in Gaussian basis sets with density fitting. Elements beyond Kr have scalar-relativistic core potentials, and lighter ones no relativity.", "search": "The learned potential OrbMol-v2 searched each molecule's shapes, conformers and spins. It sought the path from random guesses with the bonds half made, and by drawing the free molecules together, and followed each saddle down on both sides. Isomers of one complex are taken to interconvert freely.", "structures": "The lowest few forms of each molecule and the lowest path's saddles were relaxed in ωB97X-D3(BJ), in def2-TZVP with def2-SVP on C and H. So were that path's intermediates, and the reactants' complex and the deepest one where the potential binds them by over 34 kJ/mol, in one whole spin. That functional also gave the harmonic vibrations (by finite differences), the dipoles, the Mayer bond orders and the Hirshfeld charges, whose free atoms are spherical, spin-restricted Hartree–Fock ones.", "energies": "Single points on those structures in def2-TZVPD, with no counterpoise correction. ωB97M-V is the main method, and each molecule has the spin that is lowest in it. Open shells are unrestricted, and so is a singlet saddle, pair's complex or molecule with a partly filled d shell, where ωB97X-D3(BJ) finds that lower. Those states were tested for stability only in that functional, from which the others start. The d⁰ molecules of Cr, Ru and Os were tested too, unless a doubt says otherwise, but are taken as open shells only where all four functionals prefer that by 8 kJ/mol or more, since exact exchange favours it. Other singlet molecules are restricted and untested. r²SCAN has no exact exchange, and usually puts barriers too low. Spin–orbit coupling is left out, but for the levels of free O, OH and halogen atoms, which are from separate first-order PBE0 runs in our DFT code.", "thermal_terms": "Ideal gases at 1 bar, of rigid rotors with unscaled harmonic vibrations, each in one conformer. The entropy of modes under about 100 cm⁻¹ is damped by Grimme's formula. All the methods share these terms.", "rates": "Transition-state theory from the free reactants over each saddle, with Eckart's tunnelling. That is in series with their meeting, as hard spheres 5 Å across, and with the products' parting, by detailed balance with such a meeting (or for a single product, with its falling apart at kT/h). They're forward rates, in the limit of high pressure, with any complex in a steady state. An error of 10 kJ/mol changes one eightfold at 300 °C. The shared entropies' error can be tenfold too, and isn't in the spread."}, "known_errors": ["Against measurements on small molecules, ωB97M-V missed three of our five marks. Its reaction enthalpies are off by 7 kJ/mol on average (8%) in 27 cases with no transition metal, which passed, and by 20 (24%) in 14 with one, which missed. Its 16 rates of abstraction are off threefold on average, which passed. Its 12 other rates are off twentyfold, and their changes between like cases by 106%, which missed. The worst are its only two of transition metals: Ti(NMe2)4 with NH3 is ten million times too slow, for no known reason, and Fe(CO)4 with H2, which changes spin, 20,000 times too fast. Its 20 activation energies are off by 7 kJ/mol (42%), which missed. In that order CCSD(T), which lacks that Ti case, is off by 6%, 16%, elevenfold, eightfold and 21%. Four more cases have no calculated rate. Nearly all the rates are of silanes and germanes, and none is of Mo, W, Ru, Rh or Ir, nor of an exchange between centres, a silylation, an addition to an oxo or a transfer of O.", "In 47 random cases with a rate, most of them small, a separate search from other random starts gave one over ten times higher in 1 (2%), by 300,000 times, and over ten times lower in 2.", "DFT refines only the potential's lowest saddle for a stage, unless that fails. "], "molecules": {"Mo(PhEt)2": {"spin": "singlet", "reacting_bonds": ["C–H 1.10 Å, order 0.97"], "charges_e": ["Mo +0.24", "C -0.12"], "dipole_D": 0.42, "symmetry_number": 2}, "CH3": {"spin": "doublet", "dipole_D": 0.0, "symmetry_number": 6}, "Mo(cyclo[C(CH2CH2)CHCHCHCHCH])(PhEt)": {"spin": "doublet", "charges_e": ["Mo +0.24"], "dipole_D": 0.43, "symmetry_number": 1}, "CH4": {"spin": "singlet", "reacting_bonds": ["C–H 1.10 Å, order 1.00"], "dipole_D": 0.0, "symmetry_number": 12}}, "reaction_enthalpy_at_298_K_kJ_mol": {"ωB97M-V": -15.2, "PW6B95-D3(BJ)": -20.6, "PBE0-D3(BJ)": -17.0, "r²SCAN-D4": -16.9, "range": "5.4 kJ/mol, 31% of their mean size", "signs": "agree"}, "of_which_zero_point_kJ_mol": 0.7, "reaction_entropy_at_298_K_J_mol_K": 5.6, "ωB97M-V_reaction_free_energy_at_1_bar_kJ_mol": {"100 °C": -17.5, "200 °C": -18.3, "300 °C": -19.2, "400 °C": -20.1}, "paths": [{"whole_spin": "doublet", "tries": 224, "path": "The lowest found. A lower one may exist.", "stages": [{"saddle_between": "the reactants' complex and the products' complex, by descents on the potential, whose saddle is like this one", "imaginary_mode_cm-1": "1793i", "enthalpy_over_the_free_reactants_at_298_K_kJ_mol": {"ωB97M-V": 54.1, "PW6B95-D3(BJ)": 43.7, "PBE0-D3(BJ)": 38.5, "r²SCAN-D4": 38.0, "range": "16.1 kJ/mol, 37% of their mean size", "signs": "agree"}, "of_which_zero_point_kJ_mol": -4.0, "entropy_at_298_K_J_mol_K": -118.0, "parting": ["C–H 1.32 Å, order 0.53"], "forming": ["C–H 1.37 Å, order 0.54"], "charge_on_the_first_reactants_atoms_e": 0.03, "spin_on_them": 0.51, "structure_Å": "Mo 0.00 0.00 0.00; C -4.36 -0.69 1.76; H -4.82 -1.19 2.62; H -4.79 -1.11 0.84; H -4.64 0.38 1.79; C -2.84 -0.85 1.77; H -2.42 -0.44 2.71; H -2.57 -1.92 1.76; C -2.18 -0.17 0.60; C -1.79 1.20 0.68; H -1.92 1.74 1.62; C -1.21 1.86 -0.44; H -0.90 2.90 -0.36; C -1.02 1.15 -1.66; H -0.55 1.65 -2.51; C -1.41 -0.21 -1.76; H -1.25 -0.76 -2.69; C -1.99 -0.86 -0.63; H -2.27 -1.91 -0.70; C 1.48 -2.58 3.69; H 2.16 -1.88 4.18; H 2.03 -3.38 3.17; H 0.86 -3.20 4.68; C 0.41 -1.92 2.84; H -0.17 -1.21 3.45; H -0.30 -2.67 2.47; C 1.00 -1.18 1.65; C 1.39 0.18 1.77; H 1.22 0.71 2.71; C 1.98 0.86 0.67; H 2.26 1.91 0.76; C 2.18 0.18 -0.57; H 2.62 0.71 -1.42; C 1.80 -1.18 -0.69; H 1.94 -1.71 -1.64; C 1.21 -1.86 0.42; H 0.90 -2.90 0.31; C 0.14 -3.81 5.68; H -0.17 -3.00 6.35; H 0.84 -4.51 6.14; H -0.70 -4.30 5.17"}], "lowest_complexes_found": [{"what": "the reactants' complex", "enthalpy_over_the_free_reactants_at_298_K_kJ_mol": {"ωB97M-V": -5.6, "PW6B95-D3(BJ)": -6.3, "PBE0-D3(BJ)": -5.5, "r²SCAN-D4": -4.1, "range": "2.2 kJ/mol, of values near zero", "signs": "agree"}, "entropy_at_298_K_J_mol_K": -96.5, "parting": ["C–H 1.10 Å, order 0.97"], "forming": ["C–H 8.10 Å, order 0.00"], "charge_on_the_first_reactants_atoms_e": 0.0, "spin_on_them": 0.02}]}], "rates": {"°C": [100, 200, 300, 400], "log10_rate_constant_cm3_per_molecule_and_s": {"ωB97M-V": [-19.2, -18.0, -17.1, -16.4], "PW6B95-D3(BJ)": [-17.8, -16.8, -16.1, -15.6], "PBE0-D3(BJ)": [-17.1, -16.3, -15.7, -15.2], "r²SCAN-D4": [-17.0, -16.2, -15.6, -15.1], "range": [2.2, 1.8, 1.5, 1.3]}, "ωB97M-V_log10_chance_per_collision": [-9.9, -8.8, -7.9, -7.3], "ωB97M-V_limited_at_300_°C_by": "a saddle", "ωB97M-V_tunnelling_factor_at_the_highest_saddle": [13.0, 4.2, 2.6, 2.0]}, "run_times": ["search over shapes, conformers and spins, with the learned potential OrbMol-v2, 2 runs (36 to 37 atoms): 418 to 641 s each on 16 vCPUs (AMD EPYC).", "ωB97X-D3(BJ) relaxations and vibrations, and single points in four functionals, in PySCF, 2 runs (36 to 37 atoms): 12,608 to 27,977 s each on 16 vCPUs (AMD EPYC).", "search over shapes, conformers and spins, with the learned potential OrbMol-v2, 2 runs (4 to 5 atoms): 9 to 13 s each on 4 vCPUs (AMD EPYC, Intel Xeon).", "ωB97X-D3(BJ) relaxations and vibrations, and single points in four functionals, in PySCF, 2 runs (4 to 5 atoms): 15 to 17 s each on 4 vCPUs (AMD EPYC).", "search for a reaction's path, with the learned potential OrbMol-v2, 2 runs (41 atoms): 2,065 to 2,454 s each on 16 vCPUs (AMD EPYC).", "ωB97X-D3(BJ) saddle search and vibrations, and single points in four functionals, in PySCF (41 atoms): 29,622 s on 16 vCPUs (AMD EPYC).", "ωB97X-D3(BJ) relaxation of a complex, its vibrations, and single points in four functionals, in PySCF (41 atoms): 21,895 s on 16 vCPUs (AMD EPYC)."]}